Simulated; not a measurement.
{"material": "amorphous Sb₁₉Ge₁₅Te₆₆", "family": "chalcogenide glasses", "design": {"Ge": 15, "As": 0, "Sb": 19, "Si": 0, "Ga": 0, "chalcogens": {"Te": 100}}, "nominal_atomic_percent": {"Sb": 19, "Ge": 15, "Te": 66.0}, "method": "One small cell of this glass, which a learned potential quenched from the melt. r²SCAN-D3 in the DFT code relaxed the atoms without spin, in a cell whose volume the potential had set, and HSE06 was run on the result. A gap lies between a cell's highest filled and lowest empty levels at Γ. The gap without tail states leaves about four orbitals per hundred atoms out of each band. The formation energy is from the elements' crystals, with no correction. The quench is many orders of magnitude faster than any real melt's, and the glass has no hydrogen or pores, so a deposited film may be denser or lighter. This composition may crystallise or unmix when it is really melted. In tests r²SCAN-D3 lowered the potential's resting cells by 20 to 75 meV/atom, so the potential's structures are approximate.", "check_against_measurements": "None of these values has been checked against measurements.", "atoms_in_the_cell": {"Ge": 12, "Sb": 16, "Te": 54}, "shows_crystalline_order": false, "formation_energy_ev_per_atom": 0.021, "r2scan_gap_ev": 0.52, "r2scan_gap_without_tail_states_ev": 0.983, "hse06_gap_ev": 0.76, "hse06_gap_without_tail_states_ev": 1.264, "relaxation": {"converged": true, "steps": 27, "energy_change_ev": -3.852, "largest_force_left_ev_per_angstrom": 0.065}, "structure_from_the_learned_potential": {"cubic_cell_side_angstrom": 14.106, "positions_angstrom": {"Ge": [[7.518, 4.06, 5.798], [2.712, 13.144, 9.141], [7.048, 0.628, 5.256], [3.983, 11.518, 7.65], [7.362, 11.315, 9.639], [3.128, 9.871, 12.879], [6.229, 11.101, 1.771], [13.709, 5.091, 10.531], [9.416, 12.677, 10.128], [2.189, 11.566, 1.817], [11.584, 1.649, 11.018], [5.657, 10.292, 4.183]], "Sb": [[4.075, 6.738, 10.552], [12.857, 11.661, 3.348], [1.397, 8.308, 8.047], [8.946, 5.224, 2.352], [13.303, 10.003, 13.718], [11.398, 10.206, 7.709], [6.361, 7.077, 13.903], [14.091, 0.329, 5.913], [12.538, 6.727, 5.832], [4.911, 3.182, 8.485], [1.822, 6.436, 0.061], [1.258, 2.414, 12.77], [9.545, 9.579, 12.684], [12.472, 0.896, 8.497], [11.81, 3.169, 4.303], [8.313, 7.605, 4.37]], "Te": [[9.095, 5.979, 6.623], [3.992, 8.893, 1.047], [4.542, 13.309, 1.922], [5.49, 7.704, 4.524], [6.358, 5.463, 9.361], [11.017, 4.272, 10.451], [13.131, 0.584, 12.897], [13.691, 4.741, 13.306], [8.145, 8.672, 1.359], [11.352, 13.855, 4.665], [11.293, 9.151, 4.991], [8.212, 9.336, 8.101], [8.552, 5.556, 12.608], [1.391, 8.339, 11.655], [5.38, 10.242, 11.416], [0.349, 9.211, 2.083], [11.583, 7.728, 13.401], [10.14, 3.43, 0.292], [6.098, 12.987, 8.094], [0.603, 13.674, 2.553], [9.141, 0.796, 11.447], [5.462, 2.055, 11.077], [0.721, 2.68, 9.853], [2.585, 2.413, 1.492], [2.276, 5.609, 8.666], [1.725, 12.054, 13.239], [12.078, 1.921, 1.717], [6.944, 11.835, 13.101], [3.696, 4.825, 12.725], [1.096, 7.583, 5.325], [7.493, 2.2, 7.644], [12.114, 5.73, 3.059], [6.1, 1.201, 0.573], [8.565, 2.693, 3.82], [8.283, 12.575, 3.026], [4.895, 4.364, 5.311], [12.483, 7.742, 8.775], [8.598, 0.044, 0.622], [7.889, 10.926, 5.468], [11.361, 11.678, 0.959], [4.734, 1.74, 4.363], [2.633, 0.863, 7.306], [11.303, 3.36, 7.704], [11.349, 11.122, 10.963], [2.042, 4.861, 2.552], [10.137, 13.359, 7.673], [3.517, 11.529, 5.041], [6.182, 4.983, 1.621], [4.327, 8.989, 8.111], [0.29, 12.282, 9.712], [3.571, 0.085, 11.496], [0.412, 3.025, 5.158], [8.543, 7.752, 10.694], [0.026, 11.3, 7.11]]}}, "structure_relaxed_by_dft": {"cubic_cell_side_angstrom": 14.106, "positions_angstrom": {"Ge": [[7.433, 4.123, 6.111], [2.75, 12.974, 8.601], [7.423, 0.501, 5.941], [4.301, 11.357, 7.418], [7.48, 11.525, 9.981], [3.144, 9.832, 13.017], [6.831, 10.869, 1.732], [0.374, 4.814, 11.039], [9.651, 12.806, 9.888], [2.084, 11.378, 2.187], [12.094, 1.371, 10.842], [5.466, 9.97, 3.772]], "Sb": [[3.584, 7.043, 10.426], [12.417, 11.676, 2.963], [1.176, 8.591, 7.829], [8.531, 5.212, 2.485], [13.339, 10.344, 13.377], [11.316, 10.119, 7.752], [5.699, 7.177, 13.957], [0.066, 0.377, 5.363], [12.66, 6.786, 5.359], [5.094, 2.826, 9.014], [1.148, 6.141, 0.086], [2.112, 1.453, 12.13], [9.606, 9.659, 12.66], [12.774, 1.195, 8.222], [11.899, 3.651, 4.099], [8.388, 7.818, 4.502]], "Te": [[8.924, 6.165, 6.736], [3.556, 8.537, 1.194], [4.438, 13.515, 2.761], [5.203, 7.355, 4.487], [5.973, 5.447, 9.616], [11.841, 4.034, 10.901], [13.692, 0.115, 12.446], [13.943, 3.701, 13.583], [8.106, 8.62, 1.111], [11.323, 0.206, 4.32], [11.069, 9.041, 4.831], [8.309, 9.318, 8.572], [7.319, 4.435, 12.187], [1.288, 8.765, 11.538], [5.484, 9.551, 11.954], [0.09, 9.471, 1.871], [11.772, 7.952, 13.188], [9.354, 4.082, 0.103], [6.279, 13.026, 8.076], [0.465, 13.546, 2.499], [9.636, 0.772, 11.433], [5.828, 1.991, 11.755], [1.472, 2.681, 9.699], [2.467, 2.513, 1.919], [1.966, 5.873, 8.395], [2.291, 12.166, 13.769], [11.596, 1.794, 2.03], [6.689, 12.2, 13.537], [3.42, 5.242, 12.684], [1.075, 8.0, 5.031], [7.806, 2.367, 8.041], [12.292, 5.962, 2.553], [5.207, 1.878, 1.401], [8.535, 2.818, 4.107], [8.392, 12.535, 3.095], [4.839, 4.342, 6.204], [12.517, 7.708, 8.511], [7.949, 0.216, 0.871], [7.573, 10.495, 5.332], [11.176, 11.962, 0.46], [4.969, 1.538, 4.654], [2.87, 0.762, 6.788], [11.627, 3.808, 8.069], [11.481, 11.068, 10.647], [2.229, 5.18, 2.532], [10.453, 13.636, 7.524], [3.542, 11.509, 4.887], [5.626, 5.28, 2.304], [4.521, 8.805, 7.62], [0.234, 12.46, 9.179], [3.838, 13.574, 10.887], [0.465, 3.138, 5.05], [8.679, 7.675, 10.774], [13.987, 11.342, 6.641]]}}, "run_times": ["a learned potential's quench at 0.5 K/ps in LAMMPS, 4 melts to a run, 4 runs (400 atoms): 5,245 to 5,357 s each on 4 vCPUs (AMD EPYC).", "a learned potential's quench of 6 small cells in LAMMPS (82 atoms): 234 s on 4 vCPUs (AMD EPYC).", "r²SCAN-D3 relaxation, 6 runs (77 to 82 atoms): 87 to 337 s each on 16 vCPUs (AMD EPYC, Intel Xeon).", "r²SCAN-D3 single point, 6 runs (77 to 82 atoms): 9 to 18 s each on 16 vCPUs (AMD EPYC, Intel Xeon).", "HSE06 single point, 6 runs (77 to 82 atoms): 30 to 73 s each on 16 vCPUs (AMD EPYC, Intel Xeon)."]}